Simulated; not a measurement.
{"property": "segregation of a dopant, solute or vacancy to a planar fault", "host": "CdTe", "host_structure": "zinc-blende", "fault": "intrinsic stacking fault on (1 1 1)", "guest": "Cl on a site of Te, at a charge of +1", "series": ["Guests on sites of Te at the intrinsic stacking fault on (1 1 1) in zinc-blende CdTe"], "definition": "A segregation energy is that of the cell with the guest at a site, less that with it at the reference, 8.1 Å from the fault's middle. A negative one means that the fault binds the guest. The cell has a uniform background of opposite charge, and no free carriers. The record is for this charge alone, which needn't be the stable one. The fault is polar: in r²SCAN an electron's potential energy steps by +0.015 eV across it, as the height rises towards the cation face. So a positive guest lies 0.015 eV higher anywhere below the fault, until free carriers screen the step. Its energies are shifted to count from the crystal on the other side, with the repeated cell's own field taken out. Every method takes r²SCAN's step, so they agree more than they otherwise would.", "method": "r²SCAN, with plane waves and PAW, in a fixed periodic cell of 120 sites, in which the faults lie 19 Å apart and the guest 16.1 Å from its images. The learned potential PET-MAD, which knows no charge, relaxed 20 starts, with the guest or its neighbours pushed off each site. r²SCAN relaxed every atom, from each ideal site, shaken and without symmetry. The plane waves faded out smoothly about a cutoff of 390 eV, with Gaussian smearing of 0.01 eV, and energies are taken to zero width. The k-mesh was 2×2×1, shifted off Γ. The DFT code's search for lower electronic states ran on each final structure, and included magnetic ones. HSE06 and PBEsol repeated the main sites as single points on r²SCAN's structures, at 390 and 390 eV. The structures were scaled by 0.990 for PBEsol, which brings the pure host to that functional's own volume. There is no spin–orbit coupling, and no vibration or temperature. Neighbours are listed out to 3.46 Å, or to 1.22 times the nearest one's distance if that is more.", "known_errors": "No segregation energy has been checked against a measurement. Wider or longer cells moved ten guests' energies by 0.003 eV (3%) on average, and at most by 0.019. A search with about three times the starts, and harder shakes, changed one of 32 cases drawn at random by over 0.01 eV: an interstitial H, by 0.08. None of those guests had a lone pair.", "segregation_energy_on_the_site_nearest_the_fault's_middle_eV": {"r2SCAN": -0.008, "HSE06": -0.007, "PBEsol": -0.01}, "agreement": "Every method is within 0.01 of zero.", "lowest_site_near_the_fault": {"height_ang": 3.32, "segregation_energy_eV": {"r2SCAN": -0.012, "HSE06": -0.011, "PBEsol": -0.012}}, "sites": [{"height_ang": -0.48, "segregation_energy_eV": {"r2SCAN": -0.008, "HSE06": -0.007, "PBEsol": -0.01}, "r2SCAN": {"without_the_guest": {"stacking": "hexagonal", "neighbours_ang": "4 Cd at 2.842", "bader_charge_e": -0.63}, "neighbours_ang": "4 Cd at 2.914", "move_off_the_site_ang": 0.01, "bader_charge_e": -0.69, "gap_on_a_mesh_that_misses_the_band_edges_eV": 2.04}}, {"height_ang": 3.32, "segregation_energy_eV": {"r2SCAN": -0.012, "HSE06": -0.011, "PBEsol": -0.012}, "r2SCAN": {"without_the_guest": {"stacking": "hexagonal", "neighbours_ang": "4 Cd at 2.841", "bader_charge_e": -0.62}, "neighbours_ang": "1 Cd at 2.907, 2 Cd at 2.913, 1 Cd at 2.918", "move_off_the_site_ang": 0.01, "bader_charge_e": -0.69, "gap_on_a_mesh_that_misses_the_band_edges_eV": 2.02}}, {"height_ang": -4.27, "segregation_energy_eV": {"r2SCAN": 0.015}, "r2SCAN": {"without_the_guest": {"stacking": "cubic", "neighbours_ang": "4 Cd at 2.841", "bader_charge_e": -0.62}, "neighbours_ang": "4 Cd at 2.916", "move_off_the_site_ang": 0.01, "bader_charge_e": -0.69, "gap_on_a_mesh_that_misses_the_band_edges_eV": 1.98}}, {"height_ang": 7.11, "segregation_energy_eV": {"r2SCAN": 0.002}, "r2SCAN": {"without_the_guest": {"stacking": "cubic", "neighbours_ang": "4 Cd at 2.839", "bader_charge_e": -0.62}, "neighbours_ang": "1 Cd at 2.903, 3 Cd at 2.919", "move_off_the_site_ang": 0.0, "bader_charge_e": -0.69, "gap_on_a_mesh_that_misses_the_band_edges_eV": 1.97}}, {"height_ang": -8.06, "role": "the reference", "stands_at_eV": 0.015, "r2SCAN": {"without_the_guest": {"stacking": "cubic", "neighbours_ang": "4 Cd at 2.839", "bader_charge_e": -0.62}, "neighbours_ang": "1 Cd at 2.901, 3 Cd at 2.918", "move_off_the_site_ang": 0.0, "bader_charge_e": -0.69, "gap_on_a_mesh_that_misses_the_band_edges_eV": 1.95}}], "clean_fault_r2SCAN": {"energy_mJ_per_m2": 9.3, "expansion_along_the_normal_ang": 0.017, "volume_for_each_site_ang3": 35.28}, "perfect_crystal_r2SCAN": {"space_group": "F-43m (216)", "unstrained_cell_to_which_the_indices_refer": {"a_ang": 6.558, "b_ang": 6.558, "c_ang": 6.558, "alpha": 90.0, "beta": 90.0, "gamma": 90.0}, "bulk_modulus_at_fixed_shape_and_sites_GPa": 40, "unstrained_gap_eV": 1.17}, "structures_r2SCAN": {"about": "The atoms are those nearest the guest, in Å from it, with z along the fault's normal.", "cell_ang": [[13.911, -8.031, 0.0], [0.0, 16.063, 0.0], [0.0, 0.0, 18.946]], "at_a_height_of_-0.48_ang": ["Cl 0.000 0.000 0.000", "Cd 0.000 0.000 -2.914", "Cd 0.000 -2.752 0.960", "Cd -2.383 1.376 0.960", "Cd 2.383 1.376 0.961", "Te -4.604 -0.035 -0.024", "Te 2.272 4.005 -0.024", "Te 4.605 -0.035 -0.024", "Te -2.332 -3.970 -0.024", "Te 2.333 -3.970 -0.024", "Te -2.272 4.005 -0.024", "Te 2.322 1.341 -3.745", "Te 0.000 -2.681 -3.745", "Te -2.322 1.341 -3.745", "Te 2.293 1.324 3.771", "Te 0.000 -2.648 3.771", "Te -2.293 1.324 3.771", "Cd 0.000 0.000 4.785"], "at_the_reference": ["Cl 0.000 0.000 0.000", "Cd 0.001 0.000 -2.901", "Cd -2.381 -1.375 0.972", "Cd 0.001 2.751 0.972", "Cd 2.385 -1.377 0.972", "Te -2.319 1.339 -3.738", "Te 2.320 1.339 -3.738", "Te 0.001 -2.679 -3.738", "Te -2.279 -1.316 3.774", "Te 0.001 2.632 3.774", "Te 2.280 -1.316 3.775", "Te 2.326 3.976 -0.017", "Te -2.281 -4.002 -0.017", "Te -4.605 0.025 -0.017", "Te -2.324 3.977 -0.017", "Te 4.607 0.025 -0.017", "Te 2.282 -4.003 -0.017"]}, "run_times": ["r²SCAN relaxation of the perfect crystal, in the DFT code (2 atoms): 9 s on 8 vCPUs (AMD EPYC).", "r²SCAN relaxation of a fault, with single points of it and of the perfect crystal, in the DFT code, 2 runs (10 to 28 atoms): 30 to 155 s each on 16 vCPUs (AMD EPYC).", "a search of a guest's sites and forms on the learned potential PET-MAD (120 atoms): 46 s on 16 vCPUs (AMD EPYC).", "r²SCAN runs of the wide cell without a guest, in the DFT code, 2 runs (120 atoms): 27 to 125 s each on 16 vCPUs (AMD EPYC).", "r²SCAN relaxation and single point of a guest at one site, in the DFT code, 5 runs (120 atoms): 300 to 2,949 s each on 16 vCPUs (AMD EPYC, Intel Xeon).", "HSE06 single points on r²SCAN's structures, in the DFT code (120 atoms): 82 s on one H100.", "PBEsol search for the perfect crystal's volume, in the DFT code (2 atoms): 4 s on 8 vCPUs (AMD EPYC).", "PBEsol single points on r²SCAN's structures, in the DFT code, 3 runs (120 atoms): 104 to 321 s each on 16 vCPUs (AMD EPYC, Intel Xeon)."]}